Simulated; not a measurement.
{"material": "amorphous Al₅₉Ta₂₇Si₁₄ oxide", "family": "silicate, aluminate and oxynitride glasses", "design": {"Al": 59, "Mg": 0, "Sr": 0, "La": 0, "Y": 0, "Sc": 0, "Ta": 27, "Ti": 0, "nitrogen": 0}, "nominal_atomic_percent": {"Al": 20.77, "Ta": 9.51, "Si": 4.93, "O": 64.79}, "method": "One small cell of this glass, which a learned potential quenched from the melt. r²SCAN in the DFT code relaxed the atoms without spin, in a cell whose volume the potential had set, and HSE06 was run on the result. A gap lies between a cell's highest filled and lowest empty levels at Γ, so tail and defect states count. The formation energy is from the elements' crystals and O₂ and N₂ molecules, with no correction. The quench is many orders of magnitude faster than any real melt's, and the glass has no hydrogen or pores, so a deposited film may be denser or lighter. This composition may crystallise or unmix when it is really melted.", "check_against_measurements": "None of these values has been checked against measurements.", "atoms_in_the_cell": {"Al": 16, "O": 52, "Si": 4, "Ta": 8}, "shows_crystalline_order": false, "formation_energy_ev_per_atom": -3.029, "r2scan_gap_ev": 3.482, "hse06_gap_ev": 4.628, "relaxation": {"converged": true, "steps": 8, "energy_change_ev": -0.153, "largest_force_left_ev_per_angstrom": 0.014}, "structure_from_the_learned_potential": {"cubic_cell_side_angstrom": 10.201, "positions_angstrom": {"Al": [[4.805, 5.915, 4.876], [7.446, 0.806, 5.466], [2.305, 5.726, 0.297], [6.124, 8.359, 4.302], [3.658, 3.786, 2.782], [9.561, 4.79, 2.02], [5.252, 3.276, 5.425], [1.597, 1.665, 2.235], [7.572, 6.112, 10.14], [8.485, 2.545, 8.23], [0.726, 3.611, 0.058], [6.023, 8.424, 7.022], [6.132, 1.289, 3.19], [1.182, 3.937, 7.756], [2.867, 1.56, 9.499], [9.685, 6.781, 6.466]], "O": [[9.093, 6.823, 9.557], [4.715, 8.582, 8.123], [2.751, 0.414, 2.489], [8.069, 6.211, 6.398], [10.171, 0.842, 2.081], [2.177, 8.202, 7.178], [5.301, 6.872, 3.345], [9.092, 1.088, 9.255], [5.478, 7.364, 5.71], [6.329, 2.048, 4.827], [5.244, 9.831, 3.341], [9.608, 3.131, 1.254], [8.086, 5.31, 1.391], [6.394, 7.292, 0.592], [5.558, 4.776, 0.778], [3.779, 6.704, 9.885], [7.783, 3.58, 7.027], [3.97, 2.275, 6.016], [6.508, 9.552, 5.736], [8.049, 9.878, 1.276], [0.159, 9.425, 4.24], [4.782, 2.423, 2.262], [4.491, 2.181, 9.711], [2.797, 10.016, 9.471], [10.003, 3.382, 8.706], [8.464, 1.031, 6.913], [4.769, 4.273, 4.052], [0.544, 5.35, 6.805], [9.976, 8.012, 1.704], [6.86, 5.511, 8.63], [3.0, 8.699, 4.257], [2.099, 3.092, 3.191], [2.036, 4.513, 9.197], [3.82, 8.307, 1.723], [0.787, 5.121, 1.049], [1.515, 7.299, 9.987], [7.755, 8.099, 3.676], [1.782, 2.219, 0.525], [7.368, 8.752, 8.147], [3.341, 5.275, 1.781], [5.732, 4.821, 6.217], [1.529, 3.318, 6.004], [7.892, 0.528, 3.778], [9.833, 8.56, 6.782], [7.072, 2.027, 1.849], [7.334, 2.628, 9.672], [10.097, 4.827, 3.693], [2.178, 2.161, 7.982], [10.131, 9.135, 9.472], [2.993, 5.742, 4.955], [1.867, 0.528, 5.919], [0.666, 7.003, 5.088]], "Si": [[10.167, 7.735, 0.111], [3.657, 9.396, 2.901], [2.456, 1.963, 6.375], [7.146, 5.067, 7.119]], "Ta": [[4.887, 6.678, 1.418], [1.526, 8.864, 5.428], [8.944, 9.635, 8.08], [1.263, 5.078, 4.936], [8.984, 9.24, 2.898], [5.787, 2.97, 0.582], [3.058, 8.299, 8.855], [8.7, 1.425, 0.921]]}}, "structure_relaxed_by_dft": {"cubic_cell_side_angstrom": 10.201, "positions_angstrom": {"Al": [[4.818, 5.912, 4.844], [7.452, 0.798, 5.454], [2.305, 5.734, 0.286], [6.129, 8.348, 4.283], [3.654, 3.764, 2.772], [9.569, 4.782, 2.028], [5.248, 3.281, 5.421], [1.56, 1.667, 2.244], [7.595, 6.107, 10.141], [8.481, 2.538, 8.239], [0.723, 3.621, 0.066], [6.034, 8.41, 7.019], [6.151, 1.285, 3.188], [1.163, 3.953, 7.766], [2.882, 1.578, 9.515], [9.669, 6.784, 6.457]], "O": [[9.104, 6.811, 9.529], [4.72, 8.566, 8.119], [2.744, 0.423, 2.492], [8.049, 6.217, 6.427], [10.154, 0.804, 2.086], [2.186, 8.223, 7.191], [5.317, 6.872, 3.325], [9.098, 1.086, 9.243], [5.453, 7.372, 5.695], [6.311, 2.031, 4.838], [5.227, 9.828, 3.346], [9.637, 3.102, 1.29], [8.105, 5.315, 1.393], [6.391, 7.265, 0.611], [5.564, 4.767, 0.817], [3.789, 6.704, 9.879], [7.773, 3.573, 7.039], [3.948, 2.318, 6.035], [6.543, 9.526, 5.738], [8.051, 9.894, 1.274], [0.171, 9.442, 4.239], [4.801, 2.413, 2.247], [4.495, 2.241, 9.692], [2.838, 10.027, 9.496], [9.989, 3.401, 8.713], [8.456, 1.019, 6.919], [4.78, 4.264, 4.037], [0.526, 5.366, 6.823], [9.935, 7.996, 1.674], [6.85, 5.49, 8.651], [2.976, 8.708, 4.259], [2.11, 3.071, 3.224], [2.026, 4.514, 9.195], [3.814, 8.307, 1.715], [0.782, 5.131, 1.038], [1.517, 7.313, 9.967], [7.775, 8.108, 3.649], [1.798, 2.236, 0.538], [7.371, 8.748, 8.183], [3.343, 5.246, 1.762], [5.731, 4.823, 6.218], [1.496, 3.328, 6.031], [7.874, 0.519, 3.764], [9.812, 8.567, 6.754], [7.08, 2.035, 1.844], [7.377, 2.644, 9.711], [10.124, 4.832, 3.704], [2.161, 2.145, 7.994], [10.12, 9.149, 9.469], [2.992, 5.712, 4.922], [1.881, 0.542, 5.907], [0.671, 7.0, 5.094]], "Si": [[10.168, 7.734, 0.08], [3.65, 9.403, 2.889], [2.448, 1.98, 6.394], [7.137, 5.056, 7.138]], "Ta": [[4.874, 6.661, 1.401], [1.513, 8.879, 5.424], [8.939, 9.623, 8.075], [1.27, 5.069, 4.954], [9.005, 9.233, 2.863], [5.791, 2.981, 0.583], [3.066, 8.32, 8.866], [8.689, 1.432, 0.899]]}}, "run_times": ["a learned potential's quench at 7 K/ps in LAMMPS, 4 melts to a run, 4 runs (398 to 403 atoms): 3,680 to 4,020 s each on 4 vCPUs (AMD EPYC).", "a learned potential's quench of 6 small cells in LAMMPS (80 atoms): 277 s on 4 vCPUs (AMD EPYC).", "r²SCAN relaxation, 6 runs (79 to 80 atoms): 19 to 52 s each on 16 vCPUs (AMD EPYC).", "r²SCAN single point, 6 runs (79 to 80 atoms): 6 to 10 s each on 16 vCPUs (AMD EPYC, Intel Xeon).", "HSE06 single point, 6 runs (79 to 80 atoms): 12 to 23 s each on 16 vCPUs (AMD EPYC, Intel Xeon)."]}